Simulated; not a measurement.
{"formula": "Fr2SeCl4", "space_group": "I4/mmm", "property": "effective masses", "method": {"name": "r²SCAN+rVV10 without spin–orbit coupling or phonons, as the bare bands' conductivity masses, averaged over each edge's carriers at 300 K", "program": "The DFT code and BoltzTraP2 26.3.1"}, "notes": ["A carrier's mass is the harmonic mean over directions.", "The distance to the next band is the least at one k-point, among the states within 0.1 eV of the edge.", "A density-of-states mass gives the effective density of states at 300 K, and can lie under the conductivity mass where a band isn't parabolic.", "Values are capped at 50 mₑ. A heavier mass is only rough, and the interpolation's noise can make it far too light.", "Coordinates of k are in the reciprocal axes of the conventional cell.", "The remaining notes are on the crystal's structure and ground state.", "Nearly all the compounds of Fr from which the hull is built are copies of like elements' compounds, so a missing competing phase is likelier than usual.", "The gap of a halide in r²SCAN+rVV10 is typically 25 to 35% too narrow, by our tests."], "caution": "Some of these results are doubtful; see the notes after them.", "structure": {"cell": {"a": 7.452, "c": 9.648}, "sites": [["Fr", "4d", 0, 0.5, 0.25], ["Se", "2a", 0, 0, 0], ["Cl", "8h", 0.234, 0.234, 0]], "relaxed_in": "r²SCAN+rVV10", "starting_structure": "a guess, made by putting other elements into another crystal's structure, with its cell estimated from like compounds, by learned potentials and a fit to DFT's volumes"}, "values": {"electron_mass_mₑ": 1.1, "electron_masses_by_direction_mₑ": {"in the ab plane": 0.73, "along c": "over 50"}, "electron_density_of_states_mass_mₑ": 4.8, "effective_density_of_conduction_states_at_300_K_per_cm3": 2.6e+20, "conduction_bottom_at": "near k = (0.51, 0, 0)", "distance_to_the_next_conduction_band_eV": 0.47, "hole_mass_mₑ": 40, "hole_masses_by_direction_mₑ": {"in the ab plane": 28, "along c": "over 50"}, "hole_density_of_states_mass_mₑ": 23, "effective_density_of_valence_states_at_300_K_per_cm3": 2.7e+21, "valence_top_at": "zone-boundary point k = (0.5, 0.5, 0.5)", "distance_to_the_next_valence_band_eV": 1.09}, "ground_state": {"method": "r²SCAN+rVV10", "program": "dft", "energy_above_hull_meV_per_atom": 61, "magnetic_order": "none"}, "notes_on_the_results": {"notes": ["Electrons, whose edge lies at a point near k = (0.51, 0, 0): 0.73 mₑ in the ab plane and 140 along c, with a harmonic mean of 1.09. Their density-of-states mass, with all bands and valleys, is 4.76 mₑ. At the edge's own wavevector, the next band lies 0.69 eV higher. Among the states within 0.1 eV of the edge, that vertical distance falls to about 0.47 eV.", "Holes, whose edge lies at the zone-boundary point k = (0.5, 0.5, 0.5): 27.7 mₑ in the ab plane and 380 along c, with a harmonic mean of 40.1. Their density-of-states mass, with all bands and valleys, is 22.7 mₑ. At the edge's own wavevector, the next band lies 1.09 eV lower. Among the states within 0.1 eV of the edge, that vertical distance is no smaller."], "on_the_method": {"known_error": "We have no test on bands as narrow as its holes', whose masses depend strongly on the functional, and whose real carriers often hop as small polarons, while in our tests the electrons' masses of 12 semiconductors were 8% off HSE06's."}}, "run_times": {"this_property": ["r²SCAN+rVV10 single point with band energies (7 atoms, 45 k-points, bands at 27 k-points): 22 s on 4 vCPUs (Intel Xeon).", "r²SCAN+rVV10 single point with band energies, 4 runs (7 atoms, 45 k-points): from 8 s (bands at 163 k-points) to 30 s (bands at 320 k-points) on 16 vCPUs, summing to 87 s.", "BoltzTraP2, band interpolation and Boltzmann transport (7 atoms, 3 bands, 406 irreducible k-points): 3 s on 4 vCPUs (AMD EPYC).", "Together these used 25 vCPU-minutes."]}}